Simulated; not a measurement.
{"series": "Wet etching by F⁻, with 3 further water molecules: Si(OH)₃ bound to a metal through O", "what_changes": "the group that leaves", "about": "These values are gathered from the members' own records, and the series may have further members that aren't given here. A pair of members is compared in the methods that have both. The methods disagree on it if two put it in opposite orders, each by more than any stated margin, and it's otherwise too close to tell if one is within that margin. Signs are counted likewise. A percentage is null where the mean size is within the margin. Agreement between methods doesn't show that they're right.", "quantities": [{"quantity": "the free-energy barrier at 25 °C, in kJ/mol, as the largest rise from the separate reactants, their complex or an intermediate", "methods_and_checks": ["Each cluster is a free molecule, whose name gives the bond that breaks after a dash, or as atoms 1 and 2 of its SMILES, and one step's rate isn't a film's etch rate. The functionals' values are def2-TZVPD single points by PySCF 2.15.1, in SMD water unless another continuum is named, on B3LYP-D4's structures, which a learned potential proposed, and with B3LYP-D4's vibrations. Any CCSD(T) is Psi4 1.11's DLPNO, with MP2's correction to the basis limit and ωB97M-V's solvation. The separate reactants are the cluster alone, and the etchant with its waters, each at 1 mol/L but for water, which is pure. Every method's barrier is along the path whose top is the lowest found by ωB97M-V, though it may start from a minimum beside that path, and every method's highest free energy is on that same path, which needn't be the lowest by the other methods. These calculations missed their check against measurements. ωB97M-V's barriers are 13 kJ/mol (17%) off on average for molecules in water, and order 49 of 53 clearly different pairs rightly, but its differences are about as far off as the measured ones are large. Against films' etch rates it's 27 kJ/mol (30%) off for Si, Ge and their compounds, and 44 (54%) too low for metals' oxides. It orders only 24 of 35 clear pairs of films rightly, and wrongly makes nitride faster than silica in dilute HF, and Ge slower than Si in H₂O₂.", "A metal starts with at most four neighbours here, fewer than it has in many solids, and so may react far more easily than its film. Its levels include its uptake of water, which is taken to be fast, so they aren't like for like with a nonmetal's. It can take up only the case's own few waters, which it shares with any second metal, so it may still have too few."], "members": [{"member": "Si(OH)₃–OAl(OH)₂(H₂O)", "note": "Associative.", "ωB97M-V": 63.9, "PBE0-D3(BJ)": 75.2, "LC-ωPBE-D3(BJ)": 69.1, "ωB97M-V in C-PCM": 67.4}, {"member": "Si(OH)₃–OAl(OH)₃⁻", "note": "Associative. Its record lists a doubt.", "ωB97M-V": 89.9, "PBE0-D3(BJ)": 97.7, "r²SCAN-D4": 80.0, "LC-ωPBE-D3(BJ)": 101.3, "ωB97M-V in C-PCM": 89.3}, {"member": "Si(OH)₃–OGa(OH)₂(H₂O)", "note": "Associative. Its record lists a doubt.", "ωB97M-V": 60.8, "PBE0-D3(BJ)": 70.4, "LC-ωPBE-D3(BJ)": 65.3, "ωB97M-V in C-PCM": 66.7}, {"member": "Si(OH)₃–OTi(OH)₃", "note": "Associative.", "ωB97M-V": 41.0, "PBE0-D3(BJ)": 54.2, "r²SCAN-D4": 51.2, "LC-ωPBE-D3(BJ)": 49.2, "ωB97M-V in C-PCM": 42.3}, {"member": "Si(OH)₃–OZr(OH)₃", "note": "Associative.", "ωB97M-V": 68.0, "ωB97M-V in C-PCM": 73.6}, {"member": "Si(OH)₃–OHf(OH)₃", "note": "Associative.", "ωB97M-V": 63.5, "PBE0-D3(BJ)": 62.1, "r²SCAN-D4": 55.2, "ωB97M-V in C-PCM": 64.9}, {"member": "Si(OH)₃–OSn(OH)₃", "note": "Associative.", "ωB97M-V": 61.1, "PBE0-D3(BJ)": 61.0, "r²SCAN-D4": 52.8, "LC-ωPBE-D3(BJ)": 60.1, "ωB97M-V in C-PCM": 61.3}]}, {"quantity": "the path's highest free energy above the separate reactants at 25 °C, in kJ/mol", "methods_and_checks": ["Each cluster is a free molecule, whose name gives the bond that breaks after a dash, or as atoms 1 and 2 of its SMILES, and one step's rate isn't a film's etch rate. The functionals' values are def2-TZVPD single points by PySCF 2.15.1, in SMD water unless another continuum is named, on B3LYP-D4's structures, which a learned potential proposed, and with B3LYP-D4's vibrations. Any CCSD(T) is Psi4 1.11's DLPNO, with MP2's correction to the basis limit and ωB97M-V's solvation. The separate reactants are the cluster alone, and the etchant with its waters, each at 1 mol/L but for water, which is pure. Every method's barrier is along the path whose top is the lowest found by ωB97M-V, though it may start from a minimum beside that path, and every method's highest free energy is on that same path, which needn't be the lowest by the other methods. These calculations missed their check against measurements. ωB97M-V's barriers are 13 kJ/mol (17%) off on average for molecules in water, and order 49 of 53 clearly different pairs rightly, but its differences are about as far off as the measured ones are large. Against films' etch rates it's 27 kJ/mol (30%) off for Si, Ge and their compounds, and 44 (54%) too low for metals' oxides. It orders only 24 of 35 clear pairs of films rightly, and wrongly makes nitride faster than silica in dilute HF, and Ge slower than Si in H₂O₂.", "A metal starts with at most four neighbours here, fewer than it has in many solids, and so may react far more easily than its film. Its levels include its uptake of water, which is taken to be fast, so they aren't like for like with a nonmetal's. It can take up only the case's own few waters, which it shares with any second metal, so it may still have too few."], "members": [{"member": "Si(OH)₃–OAl(OH)₂(H₂O)", "ωB97M-V": 48.0, "PBE0-D3(BJ)": 51.2, "LC-ωPBE-D3(BJ)": 56.6, "ωB97M-V in C-PCM": 40.7}, {"member": "Si(OH)₃–OAl(OH)₃⁻", "ωB97M-V": 89.9, "PBE0-D3(BJ)": 97.7, "r²SCAN-D4": 80.0, "LC-ωPBE-D3(BJ)": 101.3, "ωB97M-V in C-PCM": 89.3}, {"member": "Si(OH)₃–OGa(OH)₂(H₂O)", "ωB97M-V": 47.6, "PBE0-D3(BJ)": 50.0, "LC-ωPBE-D3(BJ)": 57.1, "ωB97M-V in C-PCM": 40.3}, {"member": "Si(OH)₃–OTi(OH)₃", "PBE0-D3(BJ)": 42.9, "r²SCAN-D4": 34.0, "LC-ωPBE-D3(BJ)": 49.2, "ωB97M-V in C-PCM": 28.1}, {"member": "Si(OH)₃–OZr(OH)₃", "ωB97M-V": 25.3, "ωB97M-V in C-PCM": -0.3}, {"member": "Si(OH)₃–OHf(OH)₃", "ωB97M-V": 14.5, "PBE0-D3(BJ)": 25.8, "r²SCAN-D4": 1.8, "LC-ωPBE-D3(BJ)": 20.8, "ωB97M-V in C-PCM": -15.4}, {"member": "Si(OH)₃–OSn(OH)₃", "ωB97M-V": 6.3, "PBE0-D3(BJ)": 13.9, "r²SCAN-D4": -15.5, "LC-ωPBE-D3(BJ)": 12.3, "ωB97M-V in C-PCM": -7.5}]}]}